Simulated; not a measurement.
{"property": "energy of slip along a plane", "host": "HfSi2", "host_structure": "C49", "slip": "slip by [1 0 -1] on (0 1 0)", "series": ["The slip by [1 0 -1] on (0 1 0) in C49 crystals", "Slip in C49 HfSi2"], "definition": "It's the generalised stacking-fault energy: the excess over the perfect crystal, for each unit of area, as the crystal above a plane slips on that below. Its highest value is the unstable fault energy, and isn't a dislocation's Peierls barrier. On the straight path the atoms and the cell relax only along the normal. Its second half mirrors its first. On the free path they also relax sideways, at right angles to the vector. No atom relaxes along the vector, and the plane keeps its smallest cell, so a lower route may exist. This slip was chosen for its wide gap and short vector, and needn't be one that the crystal uses. Where the plane has unlike gaps between its layers of atoms, the curve is for one of them, which the structure shows.", "method": "r²SCAN, with plane waves and PAW, in a leaning periodic cell of 18 atoms with no vacuum, and one slip plane in its 22 Å. The learned potential PET-MAD mapped 187 shifts, up to 1.8 Å to either side of the straight path, in each of 3 gaps between atomic planes, and chose the gap. Its lowest route gave the free path's starts. The plane waves faded out smoothly about a cutoff of 330 eV, with Gaussian smearing of 0.2 eV, and energies are taken to zero width. It was relaxed on 9×9×2 k-points, and its energy is on 15×15×2. The DFT code's search for lower electronic states ran on each final structure, and included magnetic ones. PBEsol, RPBE and LDA repeated the highest points as single points on r²SCAN's structures, at 300, 300 and 300 eV. The structures were scaled by 0.995 for PBEsol, 1.011 for RPBE and 0.988 for LDA, which brings the pure host to that functional's own volume. There is no spin–orbit coupling, and no vibration or temperature. Neighbours are listed out to 3.15 Å, or to 1.22 times the nearest one's distance if that is more.", "known_errors": "The energy of slip hasn't been checked against measurements. Cells half as long again moved six curves' tops by 0.3% on average. A search on a wider grid, with about four times the points, found no lower unbroken path for any of 20 curves drawn at random.", "geometry_r2SCAN": {"vector_in_the_printed_cells_ang": [3.641, -3.657, 0.0], "its_length_ang": 5.16, "gap_between_the_atomic_planes_ang": 1.551}, "straight_path": {"highest_energy_mJ_per_m2": {"r2SCAN": 1544, "PBEsol": 1543, "RPBE": 1306, "LDA": 1605}, "agreement": "The methods agree on the sign. They span 299, or 20% of their mean size.", "its_share_of_the_vector": 0.25, "steepest_slope_r2SCAN_GPa": 19.92, "curve_r2SCAN": {"share_of_the_vector": [0.062, 0.125, 0.188, 0.25, 0.312, 0.375, 0.438, 0.5], "energy_mJ_per_m2": [274, 875, 1391, 1544, 1407, 890, 284, 14.1], "restoring_stress_GPa": [15.55, 19.19, 10.22, 0.24, -10.02, -19.34, -15.56, 0.0], "expansion_along_the_normal_ang": [0.06, 0.18, 0.4, 0.52, 0.4, 0.17, 0.05, 0.01], "shortest_distance_across_the_plane_ang": ["Si–Si 2.28", "Si–Si 2.27", "Si–Si 2.29", "Si–Si 2.31", "Si–Si 2.29", "Si–Si 2.27", "Si–Si 2.28", "Si–Si 2.39"]}, "at_the_highest_point_r2SCAN": {"on_the_coarser_mesh_mJ_per_m2": 1553, "nearest_inequivalent_atoms": [{"element": "Si", "height_ang": -3.88, "neighbours_ang": "4 Si at 2.580, 2 Hf at 2.787, 2 Hf at 2.810", "bader_charge_e": -0.56}, {"element": "Si", "height_ang": -3.87, "neighbours_ang": "4 Si at 2.580, 2 Hf at 2.785, 2 Hf at 2.813", "bader_charge_e": -0.56}, {"element": "Hf", "height_ang": -1.77, "neighbours_ang": "4 Si at 2.704, 4 Si at 2.786, 1 Si at 3.017", "bader_charge_e": 1.48}, {"element": "Si", "height_ang": -0.96, "neighbours_ang": "1 Si at 2.312, 4 Hf at 2.704, 1 Hf at 3.017", "bader_charge_e": -0.92}], "cell_ang": [[3.641, 0.0, 0.0], [0.0, 3.657, 0.0], [0.91, 0.914, 22.403]], "atoms_ang": ["Si 0.910 3.657 0.485", "Hf 2.731 1.828 1.218", "Si 2.731 3.657 3.353", "Si 0.910 1.828 3.363", "Hf 0.910 3.657 5.464", "Si 2.731 1.828 6.273", "Si 1.820 0.914 8.191", "Hf 3.641 2.742 8.999", "Si 3.641 0.914 11.100", "Si 1.820 2.742 11.110", "Hf 1.820 0.914 13.245", "Si 3.641 2.742 13.979", "Si 1.820 2.742 15.539", "Hf 3.641 0.914 16.324", "Si 3.641 2.742 18.430", "Si 1.820 0.914 18.437", "Hf 1.820 2.742 20.542", "Si 3.641 0.914 21.328"]}}, "free_path": {"highest_energy_mJ_per_m2": {"r2SCAN": 1490, "PBEsol": 1477, "RPBE": 1253, "LDA": 1536}, "agreement": "The methods agree on the sign. They span 283, or 20% of their mean size.", "its_share_of_the_vector": 0.25, "curve_r2SCAN": {"share_of_the_vector": [0.062, 0.125, 0.188, 0.25, 0.312, 0.375, 0.438, 0.5, 0.562, 0.625, 0.688, 0.75, 0.812, 0.875, 0.938], "energy_mJ_per_m2": [241, 809, 1325, 1490, 1349, 834, 255, 12.8, 255, 834, 1349, 1490, 1325, 809, 241], "restoring_stress_GPa": [14.02, 18.76, 10.72, 0.38, -10.24, -18.99, -14.25, 0.0, 14.24, 19.05, 10.23, -0.38, -10.71, -18.73, -14.02], "expansion_along_the_normal_ang": [0.07, 0.22, 0.42, 0.52, 0.42, 0.2, 0.06, 0.01, 0.06, 0.2, 0.42, 0.52, 0.42, 0.22, 0.07], "move_to_the_side_ang": [-0.04, -0.1, -0.12, -0.11, -0.09, -0.07, -0.02, 0.0, 0.02, 0.07, 0.09, 0.12, 0.12, 0.1, 0.04], "shortest_distance_across_the_plane_ang": ["Si–Si 2.32", "Si–Si 2.31", "Si–Si 2.32", "Si–Si 2.34", "Si–Si 2.32", "Si–Si 2.30", "Si–Si 2.31", "Si–Si 2.39", "Si–Si 2.31", "Si–Si 2.30", "Si–Si 2.32", "Si–Si 2.34", "Si–Si 2.32", "Si–Si 2.31", "Si–Si 2.32"]}, "at_the_highest_point_r2SCAN": {"on_the_coarser_mesh_mJ_per_m2": 1499, "nearest_inequivalent_atoms": [{"element": "Si", "height_ang": -3.87, "neighbours_ang": "4 Si at 2.580, 1 Hf at 2.780, 1 Hf at 2.786, 2 Hf at 2.814", "bader_charge_e": -0.56}, {"element": "Hf", "height_ang": -1.77, "neighbours_ang": "1 Si at 2.690, 2 Si at 2.724, 1 Si at 2.757, 2 Si at 2.782, 2 Si at 2.787, 1 Si at 2.901", "bader_charge_e": 1.48}, {"element": "Si", "height_ang": -0.9, "neighbours_ang": "1 Si at 2.338, 1 Hf at 2.690, 2 Hf at 2.724, 1 Hf at 2.757, 1 Hf at 2.900", "bader_charge_e": -0.91}], "cell_ang": [[3.641, 0.0, 0.0], [0.0, 3.657, 0.0], [0.829, 0.833, 22.41]], "atoms_ang": ["Si 0.792 3.539 0.552", "Hf 2.612 1.711 1.284", "Si 2.615 3.542 3.419", "Si 0.793 1.712 3.430", "Hf 0.798 3.545 5.528", "Si 2.643 1.742 6.402", "Si 1.591 0.686 8.202", "Hf 3.436 2.539 9.075", "Si 3.441 0.715 11.173", "Si 1.619 2.542 11.183", "Hf 1.622 0.716 13.319", "Si 3.442 2.544 14.051", "Si 1.621 2.544 15.611", "Hf 3.442 0.716 16.397", "Si 3.442 2.545 18.503", "Si 1.621 0.716 18.510", "Hf 1.621 2.544 20.615", "Si 3.442 0.716 21.401"]}}, "perfect_crystal_r2SCAN": {"space_group": "Cmcm (63)", "unstrained_cell_to_which_the_indices_refer": {"a_ang": 3.657, "b_ang": 14.592, "c_ang": 3.641, "alpha": 90.0, "beta": 90.0, "gamma": 90.0}, "bulk_modulus_at_fixed_shape_and_sites_GPa": 142, "atoms": [{"element": "Si", "neighbours_ang": "2 Si at 2.392, 4 Hf at 2.692, 2 Hf at 2.953", "bader_charge_e": -0.89}, {"element": "Hf", "neighbours_ang": "4 Si at 2.692, 4 Si at 2.785, 2 Si at 2.953", "bader_charge_e": 1.46}]}, "run_times": ["r²SCAN relaxation of the perfect crystal, in the DFT code (6 atoms): 88 s on 8 vCPUs (AMD EPYC).", "a search of paths of slip on the learned potential PET-MAD (12 atoms): 58 s on 16 vCPUs (Intel Xeon).", "r²SCAN single points of the perfect crystal, in the DFT code (18 atoms): 114 s on 8 vCPUs (AMD EPYC).", "r²SCAN relaxations and single points along a slip, in the DFT code, 3 runs (18 atoms): 146 to 2,565 s each on 16 vCPUs (AMD EPYC).", "PBEsol search for the perfect crystal's volume, in the DFT code (6 atoms): 27 s on 8 vCPUs (AMD EPYC).", "PBEsol single points on r²SCAN's structures, in the DFT code (18 atoms): 125 s on 16 vCPUs (AMD EPYC).", "RPBE search for the perfect crystal's volume, in the DFT code (6 atoms): 34 s on 8 vCPUs (AMD EPYC).", "RPBE single points on r²SCAN's structures, in the DFT code (18 atoms): 102 s on 16 vCPUs (AMD EPYC).", "LDA search for the perfect crystal's volume, in the DFT code (6 atoms): 23 s on 8 vCPUs (AMD EPYC).", "LDA single points on r²SCAN's structures, in the DFT code (18 atoms): 88 s on 16 vCPUs (AMD EPYC)."]}